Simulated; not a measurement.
{"material": "P2₁/m ZrSe₃(001) on Pna2₁ CdP₂(100)", "family": "junctions of semiconductors and insulators", "design": {"substrate": "CdP2", "film": "ZrSe3", "fit": 1}, "method": "One abrupt interface between two stoichiometric slabs in vacuum, at 0 K, with the film strained to the substrate. Indices are on the axes of each space group's standard setting. Each crystal was relaxed beforehand in r²SCAN+rVV10 in VASP. The learned potential PET-MAD ranked its faces and endings, and with D3 chose the arrangement, and but for magnetic metals and some other magnets set the film's thinning and inner displacements and each slab's far face, which DFT holds as they are. r²SCAN+rVV10 in our DFT code (PAW, 480 eV, dipole correction) relaxed up to 6 Å on each side of the interface, and the same atoms of each slab alone, for up to three pairs of endings. The values are those of the pair with the highest work of separation less the cost of its two cuts, which is the potential's less what the bare slabs gain in DFT. Band edges are those of the unstrained bulk crystals in HSE06, plus any spin–orbit shift from r²SCAN in VASP, lined up by the atoms' potentials in each slab's middle, and followed to the interface along any field there.", "check_against_measurements": {"summary": "The valence offsets were compared with published measurements on 103 pairs, whatever face was measured, and the conduction offsets on 40, many of them derived from measured gaps. They were 0.91 and 0.93 eV off (root mean square). Half of the valence offsets were within 0.38 eV, but 19 missed by over 1 eV, and the worst by 3.9 eV. Sorted afterwards, those with a face that is said to be made neutral by a partly filled plane, or with a warning of a field, did no better than predicting no change, and those with a gap of over 6 eV were about 1.2 eV off. The work and the dipole are unchecked. About a fifth of the library was added after this comparison: most of its magnets, ordered alloys and semimetals, every crystal of over 24 atoms, and those with Pr, Nd or a noble gas.", "properties": {"valence offset": {"bar": "missed, with a mean error in a change of 0.92 eV, against a bar of 0.35 and 1.76 for predicting no change", "least_change_taken_as_resolved": "0.95 eV"}, "conduction offset": {"bar": "missed, with a mean error in a change of 0.70 eV, against a bar of 0.35 and 1.42 for predicting no change", "least_change_taken_as_resolved": "0.95 eV"}}}, "warnings": ["Nothing tests how far the two crystals would react in time, or whether this interface could be grown. Other faces, endings or oxygen contents can give very different values."], "caution": "Some of these results are doubtful; see the notes after them.", "substrate": {"formula": "CdP2", "space_group": "Pna2_1", "lattice_lengths_A": [9.919, 5.402, 5.17], "face": "(100)", "cells_in_the_ending": 1, "outer_planes_before_relaxing": "Cd, P at 0.3 Å, P₂ at 1.5 Å, P at 2.7 Å", "on_the_relaxed_bare_face": "each element's outermost atom lies at a depth of 0.0 Å for P and 0.3 Å for Cd", "hse06_gap_eV": 2.12, "r2scan_rvv10_gap_without_spin_orbit_coupling_eV": 1.6, "spin_orbit_coupling_included": true, "bare_ionisation_energy_eV": 5.06, "bare_electron_affinity_eV": 2.94}, "film": {"formula": "ZrSe3", "space_group": "P2_1/m", "lattice_lengths_A": [5.418, 3.761, 9.544], "face": "(001)", "cells_in_the_ending": 1, "outer_planes_before_relaxing": "Se₂, Zr at 1.7 Å, Se at 2.6 Å", "on_the_relaxed_bare_face": "each element's outermost atom lies at a depth of 0.0 Å for Se and 1.6 Å for Zr", "note": "The lattice lengths are the unstrained crystal's, and the bare levels the strained film's.", "hse06_gap_eV": 0.95, "r2scan_rvv10_gap_without_spin_orbit_coupling_eV": 0.56, "spin_orbit_coupling_included": true, "bare_ionisation_energy_eV": 5.79, "bare_electron_affinity_eV": 4.84}, "fit": "4 cells of ZrSe₃(001) on 3 of CdP₂(100), with [100] along [010], in 83.8 Å² and 168 atoms; the film is strained by +3.1% and −0.3% in the plane and −0.8% along its normal", "values": {"valence_offset_eV": -0.57, "conduction_offset_eV": -1.74, "work_of_separation_J_per_m2": 0.33, "shortest_distance_across_A": 2.82, "interface_dipole_eV": 0.16, "alignment": "staggered (type II), with the lower conduction edge in ZrSe₃ and the higher valence edge in CdP₂"}, "standard_errors": {"valence_offset_eV": 0.2, "conduction_offset_eV": 0.2, "interface_dipole_eV": 0.2}, "definitions": {"valence_offset_eV": "The film's valence edge less the substrate's.", "conduction_offset_eV": "The film's conduction edge less the substrate's.", "work_of_separation_J_per_m2": "The energy to part the interface into two relaxed slabs, with the film still strained.", "shortest_distance_across_A": "The shortest distance between an atom of the substrate and one of the film.", "interface_dipole_eV": "How far joining raises the film's levels against the substrate's, from where a common vacuum level puts them.", "standard_errors": "Rough allowances for tied endings, a field in a slab, charge in r²SCAN's bands or a semimetal's gap on the k-mesh. They aren't statistical, and leave out the method's own error."}, "search": ["the learned potential PET-MAD, with D3's dispersion, relaxed 32 placings, and has a work of separation of 0.53 J/m² for this one", "CdP₂ ends, before relaxing and in one cell of its face, in Cd, P at 0.3 Å, P₂ at 1.5 Å, P at 2.7 Å", "ZrSe₃ ends, before relaxing and in one cell of its face, in Se₂, Zr at 1.7 Å, Se at 2.6 Å"], "other_endings": [], "bonding": "shortest distance across 2.82 Å (Se–Cd, the film's atom first); contacts within 1.17 times their covalent radii and 0.7 Å of both atoms' shortest: Se–Cd 3.6 per nm² at 2.82–3.07 Å", "structure": {"cell_A": [[0.0, 5.402, 0.0], [-15.51, 0.0, 0.0], [0.0, 0.0, 60.48]], "symbols": "Cd P P P P Cd Cd P P P P Cd Cd P P P P Cd Cd P P P P Cd Cd P P P P Cd Cd P P P P Cd Cd P P P P Cd Cd P P P P Cd Cd P P P P Cd Cd P P P P Cd Cd P P P P Cd Cd P P P P Cd Se Se Zr Se Se Zr Se Se Se Se Zr Se Se Zr Se Se Se Se Zr Se Se Zr Se Se Se Se Zr Se Se Zr Se Se Se Se Zr Se Se Zr Se Se Se Se Zr Se Se Zr Se Se Se Se Zr Se Se Zr Se Se Se Se Zr Se Se Zr Se Se Se Se Zr Se Se Zr Se Se Se Se Zr Se Se Zr Se Se Se Se Zr Se Se Zr Se Se Se Se Zr Se Se Zr Se Se", "substrate_atoms": 72, "positions_from_the_learned_potential_A": [[-7.55, 0.64, 7.91], [-5.82, 2.5, 7.62], [-6.93, 3.84, 8.92], [-9.63, 1.5, 9.07], [-8.55, 3.02, 10.17], [-10.33, 4.85, 10.52], [-7.75, 2.16, 12.41], [-5.96, 0.32, 12.74], [-6.98, 4.18, 13.87], [-9.57, 1.23, 13.99], [-8.55, 5.08, 15.12], [-10.34, 3.24, 15.45], [-7.75, 0.54, 17.37], [-5.96, 2.38, 17.7], [-6.98, 3.93, 18.83], [-9.57, 1.48, 18.95], [-8.55, 3.02, 20.07], [-10.34, 4.86, 20.41], [-7.77, 2.17, 22.33], [-6.01, 0.32, 22.61], [-7.04, 4.2, 23.73], [-9.54, 1.18, 23.9], [-8.48, 5.15, 25.09], [-10.28, 3.26, 25.24], [-2.38, 0.64, 7.91], [-0.65, 2.5, 7.62], [-1.76, 3.84, 8.92], [-4.46, 1.5, 9.07], [-3.38, 3.02, 10.17], [-5.16, 4.85, 10.52], [-2.58, 2.16, 12.41], [-0.79, 0.32, 12.74], [-1.81, 4.18, 13.87], [-4.4, 1.23, 13.99], [-3.38, 5.08, 15.12], [-5.17, 3.24, 15.45], [-2.58, 0.54, 17.37], [-0.79, 2.38, 17.7], [-1.81, 3.93, 18.83], [-4.4, 1.48, 18.95], [-3.38, 3.02, 20.07], [-5.17, 4.86, 20.41], [-2.55, 2.15, 22.35], [-0.79, 0.29, 22.67], [-1.79, 4.15, 23.83], [-4.38, 1.15, 23.88], [-3.35, 5.1, 25.07], [-5.16, 3.23, 25.22], [-12.72, 0.64, 7.91], [-10.99, 2.5, 7.62], [-12.1, 3.84, 8.92], [-14.8, 1.5, 9.07], [-13.72, 3.02, 10.17], [-15.5, 4.85, 10.52], [-12.92, 2.16, 12.41], [-11.13, 0.32, 12.74], [-12.15, 4.18, 13.87], [-14.74, 1.23, 13.99], [-13.72, 5.08, 15.12], [-15.51, 3.24, 15.45], [-12.92, 0.54, 17.37], [-11.13, 2.38, 17.7], [-12.15, 3.93, 18.83], [-14.74, 1.48, 18.95], [-13.72, 3.02, 20.07], [-15.51, 4.86, 20.41], [-12.91, 2.16, 22.31], [-11.12, 0.34, 22.6], [-12.14, 4.19, 23.7], [-14.68, 1.17, 23.9], [-13.53, 5.18, 25.07], [-15.29, 3.27, 25.28], [-12.59, 2.76, 52.86], [-12.6, 0.42, 52.83], [-14.53, 1.59, 51.24], [-14.53, 4.29, 50.24], [-12.59, 1.6, 49.28], [-12.59, 4.3, 48.28], [-14.53, 0.09, 46.71], [-14.53, 3.14, 46.65], [-12.59, 1.52, 43.48], [-12.59, 4.57, 43.42], [-14.53, 0.36, 41.85], [-14.53, 3.06, 40.86], [-12.59, 0.37, 39.88], [-12.59, 3.07, 38.9], [-14.53, 4.26, 37.33], [-14.53, 1.91, 37.27], [-12.59, 0.29, 34.09], [-12.59, 3.34, 34.03], [-14.53, 4.54, 32.46], [-14.48, 1.84, 31.46], [-12.59, 4.54, 30.51], [-12.61, 1.82, 29.41], [-14.61, 3.2, 27.95], [-14.59, 0.54, 28.0], [-0.95, 2.76, 52.86], [-0.96, 0.42, 52.83], [-2.9, 1.59, 51.24], [-2.9, 4.29, 50.24], [-0.96, 1.6, 49.28], [-0.96, 4.3, 48.28], [-2.9, 0.09, 46.71], [-2.9, 3.14, 46.65], [-0.96, 1.52, 43.48], [-0.96, 4.57, 43.42], [-2.9, 0.36, 41.85], [-2.9, 3.06, 40.86], [-0.96, 0.37, 39.88], [-0.96, 3.07, 38.9], [-2.9, 4.26, 37.33], [-2.9, 1.91, 37.27], [-0.96, 0.29, 34.09], [-0.96, 3.34, 34.03], [-2.9, 4.54, 32.46], [-2.89, 1.84, 31.49], [-0.98, 4.53, 30.54], [-0.93, 1.83, 29.55], [-2.86, 2.88, 27.79], [-2.88, 0.55, 28.13], [-4.83, 2.76, 52.86], [-4.84, 0.42, 52.83], [-6.78, 1.59, 51.24], [-6.77, 4.29, 50.24], [-4.84, 1.6, 49.28], [-4.83, 4.3, 48.28], [-6.77, 0.09, 46.71], [-6.77, 3.14, 46.65], [-4.83, 1.52, 43.48], [-4.83, 4.57, 43.42], [-6.77, 0.36, 41.85], [-6.77, 3.06, 40.86], [-4.83, 0.37, 39.88], [-4.83, 3.07, 38.9], [-6.77, 4.26, 37.33], [-6.77, 1.91, 37.27], [-4.83, 0.29, 34.09], [-4.83, 3.34, 34.03], [-6.77, 4.54, 32.46], [-6.81, 1.85, 31.42], [-4.83, 4.53, 30.51], [-4.81, 1.83, 29.55], [-6.65, 2.94, 27.68], [-6.72, 0.6, 28.01], [-8.71, 2.76, 52.86], [-8.72, 0.42, 52.83], [-10.65, 1.59, 51.24], [-10.65, 4.29, 50.24], [-8.71, 1.6, 49.28], [-8.71, 4.3, 48.28], [-10.65, 0.09, 46.71], [-10.65, 3.14, 46.65], [-8.71, 1.52, 43.48], [-8.71, 4.57, 43.42], [-10.65, 0.36, 41.85], [-10.65, 3.06, 40.86], [-8.71, 0.37, 39.88], [-8.71, 3.07, 38.9], [-10.65, 4.26, 37.33], [-10.65, 1.91, 37.27], [-8.71, 0.29, 34.09], [-8.71, 3.34, 34.03], [-10.65, 4.54, 32.46], [-10.66, 1.83, 31.4], [-8.69, 4.54, 30.48], [-8.76, 1.84, 29.44], [-10.67, 3.24, 27.91], [-10.66, 0.56, 27.91]], "relaxed_positions_A": [[-7.55, 0.64, 7.91], [-5.82, 2.5, 7.62], [-6.93, 3.84, 8.92], [-9.63, 1.5, 9.07], [-8.55, 3.02, 10.17], [-10.33, 4.85, 10.52], [-7.75, 2.16, 12.41], [-5.96, 0.32, 12.74], [-6.98, 4.18, 13.87], [-9.57, 1.23, 13.99], [-8.55, 5.08, 15.12], [-10.34, 3.24, 15.45], [-7.75, 0.54, 17.37], [-5.96, 2.38, 17.7], [-6.98, 3.93, 18.83], [-9.57, 1.48, 18.95], [-8.55, 3.02, 20.07], [-10.34, 4.86, 20.41], [-7.79, 2.16, 22.33], [-6.02, 0.32, 22.63], [-7.09, 4.21, 23.76], [-9.55, 1.2, 23.94], [-8.47, 5.19, 25.16], [-10.25, 3.31, 25.22], [-2.38, 0.64, 7.91], [-0.65, 2.5, 7.62], [-1.76, 3.84, 8.92], [-4.46, 1.5, 9.07], [-3.38, 3.02, 10.17], [-5.16, 4.85, 10.52], [-2.58, 2.16, 12.41], [-0.79, 0.32, 12.74], [-1.81, 4.18, 13.87], [-4.4, 1.23, 13.99], [-3.38, 5.08, 15.12], [-5.17, 3.24, 15.45], [-2.58, 0.54, 17.37], [-0.79, 2.38, 17.7], [-1.81, 3.93, 18.83], [-4.4, 1.48, 18.95], [-3.38, 3.02, 20.07], [-5.17, 4.86, 20.41], [-2.59, 2.15, 22.33], [-0.83, 0.3, 22.66], [-1.85, 4.17, 23.81], [-4.41, 1.17, 23.88], [-3.36, 5.15, 25.1], [-5.14, 3.28, 25.14], [-12.72, 0.64, 7.91], [-10.99, 2.5, 7.62], [-12.1, 3.84, 8.92], [-14.8, 1.5, 9.07], [-13.72, 3.02, 10.17], [-15.5, 4.85, 10.52], [-12.92, 2.16, 12.41], [-11.13, 0.32, 12.74], [-12.15, 4.18, 13.87], [-14.74, 1.23, 13.99], [-13.72, 5.08, 15.12], [-15.51, 3.24, 15.45], [-12.92, 0.54, 17.37], [-11.13, 2.38, 17.7], [-12.15, 3.93, 18.83], [-14.74, 1.48, 18.95], [-13.72, 3.02, 20.07], [-15.51, 4.86, 20.41], [-12.89, 2.15, 22.3], [-11.11, 0.32, 22.64], [-12.16, 4.19, 23.74], [-14.7, 1.18, 23.87], [-13.56, 5.22, 25.1], [-15.3, 3.33, 25.09], [-12.57, 2.75, 52.94], [-12.58, 0.41, 52.91], [-14.51, 1.59, 51.32], [-14.51, 4.28, 50.32], [-12.57, 1.59, 49.37], [-12.57, 4.29, 48.36], [-14.51, 0.08, 46.79], [-14.51, 3.13, 46.73], [-12.57, 1.51, 43.56], [-12.57, 4.56, 43.5], [-14.51, 0.36, 41.93], [-14.51, 3.05, 40.94], [-12.57, 0.36, 39.97], [-12.57, 3.06, 38.98], [-14.51, 4.25, 37.41], [-14.51, 1.9, 37.35], [-12.57, 0.28, 34.18], [-12.57, 3.33, 34.12], [-14.51, 4.53, 32.55], [-14.48, 1.83, 31.56], [-12.57, 4.52, 30.59], [-12.53, 1.82, 29.56], [-14.56, 2.91, 27.89], [-14.56, 0.57, 28.17], [-0.93, 2.75, 52.94], [-0.94, 0.41, 52.91], [-2.88, 1.59, 51.32], [-2.88, 4.28, 50.32], [-0.94, 1.59, 49.37], [-0.94, 4.29, 48.36], [-2.88, 0.08, 46.79], [-2.88, 3.13, 46.73], [-0.94, 1.51, 43.56], [-0.94, 4.56, 43.5], [-2.87, 0.36, 41.93], [-2.88, 3.05, 40.94], [-0.94, 0.36, 39.97], [-0.94, 3.06, 38.98], [-2.88, 4.25, 37.41], [-2.88, 1.9, 37.35], [-0.94, 0.28, 34.18], [-0.94, 3.33, 34.12], [-2.87, 4.53, 32.55], [-2.89, 1.83, 31.59], [-0.94, 4.52, 30.61], [-0.95, 1.82, 29.66], [-2.85, 2.87, 27.87], [-2.86, 0.54, 28.22], [-4.81, 2.75, 52.94], [-4.82, 0.41, 52.91], [-6.75, 1.59, 51.32], [-6.75, 4.28, 50.32], [-4.82, 1.59, 49.37], [-4.81, 4.29, 48.36], [-6.75, 0.08, 46.79], [-6.75, 3.13, 46.73], [-4.81, 1.51, 43.56], [-4.81, 4.56, 43.5], [-6.75, 0.36, 41.93], [-6.75, 3.05, 40.94], [-4.81, 0.36, 39.97], [-4.81, 3.06, 38.98], [-6.75, 4.25, 37.41], [-6.75, 1.9, 37.35], [-4.81, 0.28, 34.18], [-4.81, 3.33, 34.12], [-6.75, 4.53, 32.55], [-6.78, 1.84, 31.52], [-4.81, 4.52, 30.59], [-4.8, 1.83, 29.61], [-6.69, 2.91, 27.76], [-6.71, 0.57, 28.11], [-8.69, 2.75, 52.94], [-8.7, 0.41, 52.91], [-10.63, 1.59, 51.32], [-10.63, 4.28, 50.32], [-8.69, 1.59, 49.37], [-8.69, 4.29, 48.36], [-10.63, 0.08, 46.79], [-10.63, 3.13, 46.73], [-8.69, 1.51, 43.56], [-8.69, 4.56, 43.5], [-10.63, 0.36, 41.93], [-10.63, 3.05, 40.94], [-8.69, 0.36, 39.97], [-8.69, 3.06, 38.98], [-10.63, 4.25, 37.41], [-10.63, 1.9, 37.35], [-8.69, 0.28, 34.18], [-8.69, 3.33, 34.12], [-10.63, 4.53, 32.55], [-10.62, 1.83, 31.53], [-8.68, 4.53, 30.57], [-8.73, 1.83, 29.53], [-10.65, 3.17, 28.01], [-10.64, 0.55, 28.04]], "largest_force_eV_per_A": 0.063}, "notes_on_the_results": {"warnings": ["In r²SCAN's narrower gaps the two crystals' bands overlap, so charge that passes between them may make the offsets too small."]}, "run_times": ["structure search with the learned potential PET-MAD and D3 (168 atoms): 225 s on 16 vCPUs (AMD EPYC).", "r²SCAN+rVV10 potentials and edges of a bulk crystal in our DFT code, 2 runs (8 to 12 atoms): 7 to 10 s each on 16 vCPUs (AMD EPYC).", "HSE06 band edges of a bulk crystal in our DFT code, 2 runs (8 to 12 atoms): 9 to 13 s each on 16 vCPUs (AMD EPYC).", "r²SCAN+rVV10 relaxation of a slab in our DFT code, 3 runs (72 to 168 atoms): 104 to 2,721 s each on 16 vCPUs (AMD EPYC, Intel Xeon).", "r²SCAN+rVV10 single point of a slab in our DFT code, 3 runs (72 to 168 atoms): 41 to 588 s each on 16 vCPUs (AMD EPYC, Intel Xeon)."]}